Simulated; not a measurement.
{"series": "Paramagnetic Al on a cation's site, where that cation's formal charge and the defect's charge add to +4, with S = 1/2", "what_changes": "the host or the site, and with them perhaps the atom that holds the spin", "about": "These values are gathered from the members' own records, and the series may have further members that aren't given here. A pair of members is compared in the methods that have both. The methods disagree on it if two put it in opposite orders, each by more than any stated margin, and it's otherwise too close to tell if one is within that margin. Signs are counted likewise. A percentage is null where the mean size is within the margin. Agreement between methods doesn't show that they're right.", "quantities": [{"quantity": "the isotropic hyperfine coupling of ²⁷Al, in MHz", "methods_and_checks": ["These are calculated by DFT in VASP, in HSE06, a dielectric-dependent PBE0, r²SCAN and PBEsol, all at HSE06's static structure, with no spin–orbit coupling. Even in the hybrids, a small isotropic part can be off by tens of per cent or more for that reason, as each record's tests on radicals show. Each cell has one k-point. For the same spin density a coupling goes as 1/S. Against measured couplings, HSE06's median error in size was 7% for nuclei other than transition-metal guests' own, which passed our check, and 39% for those, which missed it: d³ and d⁵ ions were too small, and the d⁷ and d⁸ ions of Co, Ni and Cu too large."], "members": [{"member": "Al_Ge(0) in quartz-type GeO₂", "HSE06": -23.9, "DD-PBE0": -22.3, "r²SCAN": -26.6, "PBEsol": -25.0}, {"member": "Al_Ge(0) in rutile GeO₂", "HSE06": -14.2, "DD-PBE0": -14.1, "r²SCAN": -12.0, "PBEsol": -9.32}, {"member": "Al_Hf(0) in Hf₀.₅Zr₀.₅O₂ in hafnia's polar orthorhombic form, with Hf and Zr in alternate (001) planes", "note": "a small coupling of Zr is rough; perhaps not the lowest state", "HSE06": -24.8, "DD-PBE0": -24.4, "r²SCAN": -24.1, "PBEsol": -22.2}, {"member": "Al_Hf(0) in monoclinic HfO₂", "note": "perhaps not the lowest state", "HSE06": -15.0, "DD-PBE0": -15.0, "r²SCAN": -15.5, "PBEsol": -15.6}, {"member": "Al_Hf(0) in polar orthorhombic HfO₂", "note": "its own record has a further note; perhaps not the lowest state", "HSE06": -24.7, "DD-PBE0": -24.3, "r²SCAN": -23.9, "PBEsol": -21.9}, {"member": "Al_In(+1) in bixbyite In₂O₃", "note": "on site 2 of In's 2 kinds (6 O at a mean 2.19 Å in the crystal)", "HSE06": -30.8, "DD-PBE0": -30.2, "r²SCAN": -26.3, "PBEsol": -23.0}, {"member": "Al_La(+1) in hexagonal La₂O₃", "HSE06": -1.66, "DD-PBE0": -1.64, "r²SCAN": -2.29, "PBEsol": -2.35}, {"member": "Al_Si(0) in hafnon, HfSiO₄", "note": "perhaps not the lowest state", "HSE06": -21.6, "DD-PBE0": -21.6, "r²SCAN": -22.9, "PBEsol": -18.5}, {"member": "Al_Si(0) in orthorhombic Si₂N₂O", "HSE06": -20.5, "DD-PBE0": -21.1, "r²SCAN": -19.7, "PBEsol": -14.5}, {"member": "Al_Si(0) in zircon, ZrSiO₄", "note": "a small coupling of Zr is rough; perhaps not the lowest state", "HSE06": -21.8, "DD-PBE0": -21.7, "r²SCAN": -22.8, "PBEsol": -18.1}, {"member": "Al_Si(0) in α-quartz SiO₂", "HSE06": -23.4, "DD-PBE0": -21.4, "r²SCAN": -25.3, "PBEsol": -21.9}, {"member": "Al_Si(0) in β-Si₃N₄", "HSE06": -19.2, "DD-PBE0": -19.2, "r²SCAN": -18.1, "PBEsol": -12.9}, {"member": "Al_Sn(0) in rutile SnO₂", "HSE06": -11.5, "DD-PBE0": -11.5, "r²SCAN": -13.0, "PBEsol": -12.0}, {"member": "Al_Ti(0) in anatase TiO₂", "note": "perhaps not the lowest state", "HSE06": -17.1, "DD-PBE0": -16.7, "r²SCAN": -17.3, "PBEsol": -16.5}, {"member": "Al_Ti(0) in rutile TiO₂", "HSE06": -18.6, "DD-PBE0": -18.0, "r²SCAN": -18.6, "PBEsol": -15.8}, {"member": "Al_Ti(0) in tetragonal SrTiO₃", "note": "its own record has a further note; never the lowest charge", "HSE06": -19.1, "DD-PBE0": -17.8, "r²SCAN": -16.5, "PBEsol": -13.6}, {"member": "Al_Y(+1) in bixbyite Y₂O₃", "note": "on site 2 of Y's 2 kinds (6 O at a mean 2.28 Å in the crystal)", "HSE06": -4.84, "DD-PBE0": -4.77, "r²SCAN": -5.93, "PBEsol": -6.83}, {"member": "Al_Zr(0) in Hf₀.₅Zr₀.₅O₂ in hafnia's polar orthorhombic form, with Hf and Zr in alternate (001) planes", "note": "a small coupling of Zr is rough; perhaps not the lowest state", "HSE06": -24.8, "DD-PBE0": -24.4, "r²SCAN": -24.1, "PBEsol": -22.3}, {"member": "Al_Zr(0) in monoclinic ZrO₂", "note": "a small coupling of Zr is rough; perhaps not the lowest state", "HSE06": -15.2, "DD-PBE0": -15.2, "r²SCAN": -15.7, "PBEsol": -15.8}], "agreement": {"margin": 1.0, "all methods": {"on_each_member's_sign": {"agree": 19, "disagree": 0}, "on_each_pair's_order": {"agree": 124, "disagree": 19, "too_close_to_tell": 28}}, "DD-PBE0 against HSE06": {"on_each_member's_sign": {"agree": 19, "disagree": 0}, "on_each_pair's_order": {"agree": 150, "disagree": 0, "too_close_to_tell": 21}, "mean_difference": 0.389, "mean_absolute_difference_as_percent_of_the_mean_size": 2.4, "mean_absolute_difference_in_changes_between_members_as_percent_of_their_mean_size": 8.2}, "r²SCAN against HSE06": {"on_each_member's_sign": {"agree": 19, "disagree": 0}, "on_each_pair's_order": {"agree": 146, "disagree": 3, "too_close_to_tell": 22}, "mean_difference": 0.109, "mean_absolute_difference_as_percent_of_the_mean_size": 7.0, "mean_absolute_difference_in_changes_between_members_as_percent_of_their_mean_size": 24.3}, "PBEsol against HSE06": {"on_each_member's_sign": {"agree": 19, "disagree": 0}, "on_each_pair's_order": {"agree": 133, "disagree": 12, "too_close_to_tell": 26}, "mean_difference": 2.35, "mean_absolute_difference_as_percent_of_the_mean_size": 15.8, "mean_absolute_difference_in_changes_between_members_as_percent_of_their_mean_size": 42.2}}}, {"quantity": "the net spin in the space that is nearer to the guest than to any other atom, in electrons", "methods_and_checks": ["These are calculated by DFT in VASP, in HSE06, a dielectric-dependent PBE0, r²SCAN and PBEsol, all at HSE06's static structure, with no spin–orbit coupling. Even in the hybrids, a small isotropic part can be off by tens of per cent or more for that reason, as each record's tests on radicals show. Each cell has one k-point. For the same spin density a coupling goes as 1/S. Against measured couplings, HSE06's median error in size was 7% for nuclei other than transition-metal guests' own, which passed our check, and 39% for those, which missed it: d³ and d⁵ ions were too small, and the d⁷ and d⁸ ions of Co, Ni and Cu too large."], "members": [{"member": "Al_Ge(0) in quartz-type GeO₂", "HSE06": -0.012, "DD-PBE0": -0.01, "r²SCAN": -0.013, "PBEsol": -0.01}, {"member": "Al_Ge(0) in rutile GeO₂", "HSE06": -0.007, "DD-PBE0": -0.007, "r²SCAN": -0.006, "PBEsol": -0.004}, {"member": "Al_Hf(0) in Hf₀.₅Zr₀.₅O₂ in hafnia's polar orthorhombic form, with Hf and Zr in alternate (001) planes", "note": "a small coupling of Zr is rough; perhaps not the lowest state", "HSE06": -0.009, "DD-PBE0": -0.008, "r²SCAN": -0.009, "PBEsol": -0.007}, {"member": "Al_Hf(0) in monoclinic HfO₂", "note": "perhaps not the lowest state", "HSE06": -0.007, "DD-PBE0": -0.007, "r²SCAN": -0.008, "PBEsol": -0.006}, {"member": "Al_Hf(0) in polar orthorhombic HfO₂", "note": "its own record has a further note; perhaps not the lowest state", "HSE06": -0.009, "DD-PBE0": -0.008, "r²SCAN": -0.009, "PBEsol": -0.007}, {"member": "Al_In(+1) in bixbyite In₂O₃", "note": "on site 2 of In's 2 kinds (6 O at a mean 2.19 Å in the crystal)", "HSE06": -0.012, "DD-PBE0": -0.012, "r²SCAN": -0.011, "PBEsol": -0.008}, {"member": "Al_La(+1) in hexagonal La₂O₃", "HSE06": -0.003, "DD-PBE0": -0.003, "r²SCAN": -0.003, "PBEsol": -0.002}, {"member": "Al_Si(0) in hafnon, HfSiO₄", "note": "perhaps not the lowest state", "HSE06": -0.006, "DD-PBE0": -0.005, "r²SCAN": -0.009, "PBEsol": -0.006}, {"member": "Al_Si(0) in orthorhombic Si₂N₂O", "HSE06": -0.005, "DD-PBE0": -0.004, "r²SCAN": -0.007, "PBEsol": -0.003}, {"member": "Al_Si(0) in zircon, ZrSiO₄", "note": "a small coupling of Zr is rough; perhaps not the lowest state", "HSE06": -0.005, "DD-PBE0": -0.005, "r²SCAN": -0.009, "PBEsol": -0.005}, {"member": "Al_Si(0) in α-quartz SiO₂", "HSE06": -0.012, "DD-PBE0": -0.009, "r²SCAN": -0.013, "PBEsol": -0.009}, {"member": "Al_Si(0) in β-Si₃N₄", "HSE06": -0.002, "DD-PBE0": -0.002, "r²SCAN": -0.003, "PBEsol": -0.001}, {"member": "Al_Sn(0) in rutile SnO₂", "HSE06": -0.007, "DD-PBE0": -0.007, "r²SCAN": -0.009, "PBEsol": -0.006}, {"member": "Al_Ti(0) in anatase TiO₂", "note": "perhaps not the lowest state", "HSE06": -0.006, "DD-PBE0": -0.006, "r²SCAN": -0.007, "PBEsol": -0.006}, {"member": "Al_Ti(0) in rutile TiO₂", "HSE06": -0.006, "DD-PBE0": -0.006, "r²SCAN": -0.007, "PBEsol": -0.004}, {"member": "Al_Ti(0) in tetragonal SrTiO₃", "note": "its own record has a further note; never the lowest charge", "HSE06": -0.009, "DD-PBE0": -0.008, "r²SCAN": -0.008, "PBEsol": -0.005}, {"member": "Al_Y(+1) in bixbyite Y₂O₃", "note": "on site 2 of Y's 2 kinds (6 O at a mean 2.28 Å in the crystal)", "HSE06": -0.006, "DD-PBE0": -0.006, "r²SCAN": -0.006, "PBEsol": -0.004}, {"member": "Al_Zr(0) in Hf₀.₅Zr₀.₅O₂ in hafnia's polar orthorhombic form, with Hf and Zr in alternate (001) planes", "note": "a small coupling of Zr is rough; perhaps not the lowest state", "HSE06": -0.008, "DD-PBE0": -0.008, "r²SCAN": -0.009, "PBEsol": -0.007}, {"member": "Al_Zr(0) in monoclinic ZrO₂", "note": "a small coupling of Zr is rough; perhaps not the lowest state", "HSE06": -0.007, "DD-PBE0": -0.007, "r²SCAN": -0.008, "PBEsol": -0.007}], "agreement": {"margin": 0.02, "all methods": {"on_each_member's_sign": {"agree": 0, "disagree": 0, "too_close_to_tell": 19}, "on_each_pair's_order": {"agree": 0, "disagree": 0, "too_close_to_tell": 171}}, "DD-PBE0 against HSE06": {"on_each_member's_sign": {"agree": 0, "disagree": 0, "too_close_to_tell": 19}, "on_each_pair's_order": {"agree": 0, "disagree": 0, "too_close_to_tell": 171}, "mean_difference": 0.000526, "mean_absolute_difference_as_percent_of_the_mean_size": null, "mean_absolute_difference_in_changes_between_members_as_percent_of_their_mean_size": null}, "r²SCAN against HSE06": {"on_each_member's_sign": {"agree": 0, "disagree": 0, "too_close_to_tell": 19}, "on_each_pair's_order": {"agree": 0, "disagree": 0, "too_close_to_tell": 171}, "mean_difference": -0.000842, "mean_absolute_difference_as_percent_of_the_mean_size": null, "mean_absolute_difference_in_changes_between_members_as_percent_of_their_mean_size": null}, "PBEsol against HSE06": {"on_each_member's_sign": {"agree": 0, "disagree": 0, "too_close_to_tell": 19}, "on_each_pair's_order": {"agree": 0, "disagree": 0, "too_close_to_tell": 171}, "mean_difference": 0.00163, "mean_absolute_difference_as_percent_of_the_mean_size": null, "mean_absolute_difference_in_changes_between_members_as_percent_of_their_mean_size": null}}}]}